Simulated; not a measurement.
{"series": "Local modes of an interstitial H paired with another defect, in germanium", "what_changes": "the partner, with the pair's charge", "about": "These values are gathered from the members' own records, and the series may have further members that aren't given here. A pair of members is compared in the methods that have both. The methods disagree on it if two put it in opposite orders, each by more than any stated margin, and it's otherwise too close to tell if one is within that margin. Signs are counted likewise. A percentage is null where the mean size is within the margin. Agreement between methods doesn't show that they're right.", "quantities": [{"quantity": "the harmonic wavenumber of the highest local vibrational mode of the defect's light atoms and their neighbours, in cm⁻¹", "methods_and_checks": ["Plane-wave PAW DFT in VASP, by finite displacements, in cells of 64 to 224 sites. Each method relaxes the defect itself, on one fixed lattice. A mode counts as local only outside the host's phonon bands, so a defect with none may still vibrate faster than one whose mode lies in a gap between them. Another method's value is for the mode that is highest in r²SCAN, though it may not be that method's own highest. It's r²SCAN's value times their ratio, which may be from a smaller cell or fewer k-points. A small v is a vacancy. For modes of H, r²SCAN passed a check against 43 measured lines, mostly stretches, in Si, Ge, III–V and II–VI compounds and oxides. Taking the anharmonic fundamental where one is given, it was 3.3% off on average and 12% at worst, and its changes between defects in one host were 15% off, with the right sign in all 61 that were over 3%. Ten of those stretches have only a harmonic value, which was 5% too high on average. With the same anharmonic shifts, HSE06 was about 4% off (mostly too high), PBEsol 6% (mostly too low) and RPBE 3%."], "members": [{"member": "v_Ge–H_i(-3)", "note": "In r²SCAN it lies 579% above the host's phonon bands. The light atom with the largest share is H (99%), which is nearest to Ge at 1.54 Å.", "r²SCAN": 2017.0, "HSE06": 2076.0, "PBEsol": 1868.0, "RPBE": 1945.0}, {"member": "H_i–H_i(0)", "note": "In r²SCAN it lies 1264% above the host's phonon bands. The light atom with the largest share is H (50%), which is nearest to H at 0.75 Å.", "r²SCAN": 4049.0, "HSE06": 4058.0, "PBEsol": 3703.0, "RPBE": 3932.0}, {"member": "B_Ge–H_i(0)", "note": "In r²SCAN it lies 537% above the host's phonon bands. The light atom with the largest share is H (97%), which is nearest to B at 1.31 Å and Ge at 1.74 Å.", "r²SCAN": 1890.0, "HSE06": 1962.0, "PBEsol": 1900.0, "RPBE": 1963.0}, {"member": "C_Ge–H_i(-1)", "note": "In r²SCAN it lies 882% above the host's phonon bands. The light atom with the largest share is H (93%), which is nearest to C at 1.10 Å.", "r²SCAN": 2913.0, "HSE06": 2919.0, "PBEsol": 2762.0, "RPBE": 2828.0}, {"member": "C_Ge–H_i(0)", "note": "In r²SCAN it lies 804% above the host's phonon bands. The light atom with the largest share is H (92%), which is nearest to C at 1.11 Å.", "r²SCAN": 2684.0, "HSE06": 2785.0, "PBEsol": 2595.0, "RPBE": 2650.0}, {"member": "N_Ge–H_i(0)", "note": "In r²SCAN it lies 798% above the host's phonon bands. The light atom with the largest share is H (93%), which is nearest to N at 1.06 Å.", "r²SCAN": 2665.0, "HSE06": 2762.0, "PBEsol": 2602.0, "RPBE": 2650.0}, {"member": "H_i–O_i(+1)", "note": "In r²SCAN it lies 1079% above the host's phonon bands. The light atom with the largest share is H (94%), which is nearest to O at 0.97 Å.", "r²SCAN": 3498.0, "HSE06": 3576.0, "PBEsol": 3286.0, "RPBE": 3385.0}, {"member": "F_i–H_i(0)", "note": "In r²SCAN it lies 594% above the host's phonon bands. The light atom with the largest share is H (99%), which is nearest to Ge at 1.56 Å and Ge at 1.80 Å. Its form may be metastable in r²SCAN.", "r²SCAN": 2060.0, "HSE06": 2086.0, "PBEsol": 1988.0, "RPBE": 2024.0}, {"member": "Al_Ge–H_i(0)", "note": "In r²SCAN it lies 611% above the host's phonon bands. The light atom with the largest share is H (99%), which is nearest to Ge at 1.59 Å and Al at 1.69 Å.", "r²SCAN": 2111.0, "HSE06": 2110.0, "PBEsol": 1875.0, "RPBE": 1910.0}, {"member": "Si_Ge–H_i(+1)", "note": "In r²SCAN it lies 562% above the host's phonon bands. The light atom with the largest share is H (99%), which is nearest to Si at 1.57 Å and Ge at 1.69 Å.", "r²SCAN": 1964.0, "HSE06": 2004.0, "PBEsol": 1890.0, "RPBE": 1938.0}, {"member": "Si_Ge–H_i(-1)", "note": "In r²SCAN it lies 453% above the host's phonon bands. The light atom with the largest share is H (98%), which is nearest to Si at 1.57 Å.", "r²SCAN": 1642.0, "HSE06": 1603.0, "PBEsol": 1504.0, "RPBE": 1577.0}, {"member": "P_Ge–H_i(0)", "note": "In r²SCAN it lies 494% above the host's phonon bands. The light atom with the largest share is H (99%), which is nearest to Ge at 1.60 Å. Its form may be metastable in r²SCAN.", "r²SCAN": 1764.0, "HSE06": 1747.0, "PBEsol": 1591.0, "RPBE": 1615.0}, {"member": "S_Ge–H_i(+1)", "note": "In r²SCAN it lies 617% above the host's phonon bands. The light atom with the largest share is H (99%), which is nearest to Ge at 1.52 Å.", "r²SCAN": 2127.0, "HSE06": 2174.0, "PBEsol": 1997.0, "RPBE": 2075.0}, {"member": "Ga_Ge–H_i(0)", "note": "In r²SCAN it lies 620% above the host's phonon bands. The light atom with the largest share is H (99%), which is nearest to Ge at 1.57 Å and Ga at 1.70 Å.", "r²SCAN": 2137.0, "HSE06": 2122.0, "PBEsol": 1942.0, "RPBE": 1962.0}, {"member": "As_Ge–H_i(0)", "note": "In r²SCAN it lies 496% above the host's phonon bands. The light atom with the largest share is H (99%), which is nearest to Ge at 1.60 Å.", "r²SCAN": 1770.0, "HSE06": 1751.0, "PBEsol": 1611.0, "RPBE": 1642.0}, {"member": "In_Ge–H_i(0)", "note": "In r²SCAN it lies 598% above the host's phonon bands. The light atom with the largest share is H (99%), which is nearest to Ge at 1.56 Å and In at 1.88 Å.", "r²SCAN": 2071.0, "HSE06": 2073.0, "PBEsol": 1859.0, "RPBE": 1871.0}, {"member": "Sn_Ge–H_i(-1)", "note": "In r²SCAN it lies 380% above the host's phonon bands. The light atom with the largest share is H (99%), which is nearest to Ge at 1.66 Å.", "r²SCAN": 1424.0, "HSE06": 1383.0, "PBEsol": 1298.0, "RPBE": 1333.0}, {"member": "Sb_Ge–H_i(0)", "note": "In r²SCAN it lies 483% above the host's phonon bands. The light atom with the largest share is H (99%), which is nearest to Ge at 1.60 Å.", "r²SCAN": 1729.0, "HSE06": 1704.0, "PBEsol": 1584.0, "RPBE": 1625.0}, {"member": "Bi_Ge–H_i(0)", "note": "In r²SCAN it lies 512% above the host's phonon bands. The light atom with the largest share is H (99%), which is nearest to Ge at 1.58 Å.", "r²SCAN": 1818.0, "HSE06": 1792.0, "PBEsol": 1675.0, "RPBE": 1715.0}], "agreement": {"margin": 10.0, "all methods": {"on_each_member's_sign": {"agree": 19, "disagree": 0}, "on_each_pair's_order": {"agree": 152, "disagree": 12, "too_close_to_tell": 7}}, "HSE06 against r²SCAN": {"on_each_member's_sign": {"agree": 19, "disagree": 0}, "on_each_pair's_order": {"agree": 166, "disagree": 1, "too_close_to_tell": 4}, "mean_difference": 18.6, "mean_absolute_difference_as_percent_of_the_mean_size": 1.7, "mean_absolute_difference_in_changes_between_members_as_percent_of_their_mean_size": 7.7}, "PBEsol against r²SCAN": {"on_each_member's_sign": {"agree": 19, "disagree": 0}, "on_each_pair's_order": {"agree": 154, "disagree": 9, "too_close_to_tell": 8}, "mean_difference": -148.0, "mean_absolute_difference_as_percent_of_the_mean_size": 6.7, "mean_absolute_difference_in_changes_between_members_as_percent_of_their_mean_size": 12.2}, "RPBE against r²SCAN": {"on_each_member's_sign": {"agree": 19, "disagree": 0}, "on_each_pair's_order": {"agree": 154, "disagree": 11, "too_close_to_tell": 6}, "mean_difference": -89.1, "mean_absolute_difference_as_percent_of_the_mean_size": 4.3, "mean_absolute_difference_in_changes_between_members_as_percent_of_their_mean_size": 11.2}}}]}